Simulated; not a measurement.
{"formula": "AsTe", "space_group": "P-3m1", "property": "phonon spectrum", "method": {"name": "harmonic phonons by finite displacements in r²SCAN+rVV10", "program": "Our DFT code for the forces and phonopy 4.13 for the interpolation, with our own scripts for the force constants and sums", "known_error": "In our tests of r²SCAN, 11 of 136 crystals with a measured structure had an imaginary mode, and in 7 crystals whose lowest mode was at 20i to 73i cm⁻¹, VASP's lay within 9 cm⁻¹ of it."}, "notes": ["The force constants are from frozen waves at 4 distinct wavevectors, on a superlattice that is at least 8 Å across. The softest waves were calculated again with more k-points.", "The electrons are smeared by 0.15 eV, which weakens any anomaly that comes from the Fermi surface.", "The zone's boundary is listed only where a wave doubles the cell.", "In a metal an imaginary mode can depend on the functional: in our test on a compound without moments, one of about 70i cm⁻¹ in r²SCAN was a real 75 in PBEsol.", "The k-points can move a metal's low modes far: in our tests a denser mesh raised one by half in one metal, and made a large imaginary one real in another.", "The dispersion's lines are in the reciprocal axes of the conventional cell, and run from Γ up to the wave that doubles the primitive cell. A point with * is interpolated, which is least sure for the lowest branches, and can make a real mode imaginary. On a superlattice under 10 Å across, a low mode with * can be off by half or more, as one was in our test of HfVGe.", "A negative frequency is an imaginary one.", "The values leave out spin–orbit coupling."], "caution": "Some of these results are doubtful; see the notes after them.", "structure": {"cell": {"a": 4.015, "c": 22.981}, "sites": [["As", "2c", 0, 0, 0.1373], ["As", "2d", "1/3", "2/3", 0.2993], ["As", "2d", "1/3", "2/3", 0.5265], ["Te", "2c", 0, 0, 0.369], ["Te", "2d", "1/3", "2/3", 0.0676], ["Te", "2d", "1/3", "2/3", 0.7819]], "relaxed_in": "r²SCAN+rVV10", "starting_structure": "a guess, made by putting other elements into another crystal's structure, and relaxing or resizing it with learned potentials"}, "values": {"has_imaginary_modes": true, "most_imaginary_frequency_cm-1": -23, "most_imaginary_at": "M", "highest_frequency_cm-1": 230, "optical_frequencies_at_gamma_cm-1": [14, 14, 26, 30, 30, 50, 51, 51, 54, 54, 73, 73, 76, 76, 92, 92, 108, 108, 108, 108, 121, 127, 130, 130, 131, 131, 178, 181, 181, 193, 206, 207, 229], "frequencies_at_zone_boundary_cm-1": {"M": [-23, -20, 54, 58, 69, 71, 76, 77, 80, 80, 82, 84, 87, 89, 91, 95, 100, 101, 108, 108, 111, 112, 116, 119, 120, 120, 122, 125, 127, 142, 143, 149, 149, 189, 191, 200], "L": [-23, -20, 54, 57, 69, 72, 75, 75, 81, 82, 82, 83, 88, 90, 91, 95, 101, 101, 107, 108, 111, 112, 116, 119, 121, 121, 122, 125, 127, 143, 143, 146, 152, 189, 191, 200], "A": [10, 10, 11, 11, 17, 17, 37, 37, 52, 52, 52, 54, 54, 73, 77, 77, 78, 87, 87, 108, 108, 108, 108, 124, 127, 130, 130, 131, 131, 181, 181, 188, 191, 206, 206, 230]}, "dispersion_cm-1": {"(ζ, 0, 0)": {"ζ = 0": [0, 0, 0, 14, 14, 26, 30, 30, 50, 51, 51, 54, 54, 73, 73, 76, 76, 92, 92, 108, 108, 108, 108, 121, 127, 130, 130, 131, 131, 178, 181, 181, 193, 206, 207, 229], "ζ = 1/4*": [38, 40, 52, 54, 56, 59, 60, 62, 62, 64, 77, 79, 83, 87, 92, 93, 97, 100, 105, 106, 106, 108, 110, 115, 116, 121, 127, 140, 144, 163, 165, 166, 169, 175, 177, 208], "ζ = 1/2": [-23, -20, 54, 58, 69, 71, 76, 77, 80, 80, 82, 84, 87, 89, 91, 95, 100, 101, 108, 108, 111, 112, 116, 119, 120, 120, 122, 125, 127, 142, 143, 149, 149, 189, 191, 200]}, "(ζ, ζ, 0)": {"ζ = 0": [0, 0, 0, 14, 14, 26, 30, 30, 50, 51, 51, 54, 54, 73, 73, 76, 76, 92, 92, 108, 108, 108, 108, 121, 127, 130, 130, 131, 131, 178, 181, 181, 193, 206, 207, 229], "ζ = 1/3*": [52, 52, 53, 54, 81, 81, 84, 85, 91, 91, 95, 95, 99, 99, 104, 105, 105, 106, 107, 107, 108, 109, 115, 115, 127, 127, 128, 139, 139, 141, 143, 143, 145, 146, 163, 163], "ζ = 1/2": [-23, -20, 54, 58, 69, 71, 76, 77, 80, 80, 82, 84, 87, 89, 91, 95, 100, 101, 108, 108, 111, 112, 116, 119, 120, 120, 122, 125, 127, 142, 143, 149, 149, 189, 191, 200]}, "(0, 0, ζ)": {"ζ = 0": [0, 0, 0, 14, 14, 26, 30, 30, 50, 51, 51, 54, 54, 73, 73, 76, 76, 92, 92, 108, 108, 108, 108, 121, 127, 130, 130, 131, 131, 178, 181, 181, 193, 206, 207, 229], "ζ = 1/4*": [7, 7, 9, 13, 13, 23, 33, 33, 51, 52, 52, 54, 54, 74, 74, 74, 78, 90, 90, 108, 108, 108, 108, 122, 127, 130, 130, 131, 131, 181, 181, 182, 193, 206, 207, 229], "ζ = 1/2": [10, 10, 11, 11, 17, 17, 37, 37, 52, 52, 52, 54, 54, 73, 77, 77, 78, 87, 87, 108, 108, 108, 108, 124, 127, 130, 130, 131, 131, 181, 181, 188, 191, 206, 206, 230]}}, "density_of_states": {"bin_width_cm-1": 20, "percent_of_modes": [1, 4, 9, 13, 18, 25, 9, 9, 7, 4, 1, 0], "percent_imaginary": 0.4}, "mean_frequency_cm-1": null, "zero_point_energy_meV_per_atom": null, "vibrational_entropy_J_per_K_mol_atoms": null, "isochoric_heat_capacity_J_per_K_mol_atoms": null}, "ground_state": {"method": "r²SCAN+rVV10", "program": "our DFT code", "energy_above_hull_meV_per_atom": 37, "magnetic_order": "none"}, "notes_on_the_results": {"notes": ["There are imaginary modes at 2 of the 4 wavevectors that were calculated. The lowest calculated mode is 23i cm⁻¹ at M. It has 89% of its kinetic energy on As and 11% on Te, and moves the atoms mostly along c. As moves furthest. So the crystal, as calculated, would probably distort at 0 K, unless zero-point motion prevents it. Heat can make such a structure stable, which harmonic phonons can't show.", "The sums over the modes don't count as values, since they need every mode to be real. With every imaginary mode, which is 0.4% of all, taken as a real one of the same size, the sums over the zone give a mean frequency of 105 cm⁻¹, a zero-point energy of 19.6 meV per atom, and at 298 K an entropy of 44.4 and a heat capacity of 24.3 J/(K·mol of atoms).", "It's calculated as a metal, without LO–TO splitting, so if the real crystal has a gap, the top of each band of modes may be too low."]}, "run_times": {"this_property": ["Our DFT code, r²SCAN+rVV10 single point, 68 runs: from 13 s (12 atoms, 288 k-points) to 4.6 min (24 atoms, 324 k-points) on 16 vCPUs (AMD EPYC), summing to 2.3 h.", "phonopy, phonon spectrum and thermal properties from given force constants (12 atoms): 2 s on 4 vCPUs (AMD EPYC).", "phonopy, phonon density of states from given force constants (12 atoms): 1 s on 4 vCPUs (AMD EPYC).", "phonopy, phonon dispersion from given force constants (12 atoms): 1 s on 4 vCPUs (AMD EPYC).", "Together these used 36 vCPU-hours."]}}